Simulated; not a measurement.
{"formula": "Sc2Ir3Si", "space_group": "P6_3/mmc", "property": "Bader charges", "method": {"name": "r²SCAN, with Bader's analysis of the density", "program": "our DFT code", "known_error": "In our tests on over 100 crystals, our DFT code's and VASP's mean charges of an element differed by 0.01 e in the median, and by about 0.3 e at most, in perchlorates, where our DFT code's match a calculation with all the electrons."}, "notes": ["A Bader charge is not an oxidation state: in a salt it's usually smaller, and in an alloy it also counts how the atoms share the space.", "Our own script averages the atoms' charges, and gives any maximum of the density on a bond between two like atoms of a non-metal or metalloid to those atoms.", "Electrons between the atoms, as in an electride, count as an atom's unless the density has a maximum there.", "The values leave out spin–orbit coupling."], "values": {"mean_charges_e": {"Sc": 1.63, "Ir": -1.4, "Si": 0.94}, "mean_basin_volumes_Å3": {"Sc": 10.3, "Ir": 21.3, "Si": 10.6}}, "structure": {"cell": {"a": 5.382, "c": 7.583}, "sites": [["Sc", "4f", "1/3", "2/3", 0.0612], ["Ir", "6h", 0.8304, 0.6608, 0.25], ["Si", "2a", 0, 0, 0]], "relaxed_in": "r²SCAN", "starting_structure": "a guess, made by putting other elements into another crystal's structure, and relaxing or resizing it with learned potentials"}, "ground_state": {"method": "r²SCAN", "program": "our DFT code", "energy_above_hull_meV_per_atom": 17, "magnetic_order": "none"}, "run_times": {"this_property": ["Our DFT code, r²SCAN single point with Bader charges (12 atoms, 567 k-points): 31 s on 4 vCPUs (AMD EPYC)."]}}